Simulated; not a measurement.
{"series": "added HX (2.0 per nm², or 1/3 for each (1×1) cell of the unreconstructed face), on GaN(10-10), with one NH₂ on each top Ga and one H on each top N", "what_changes": "the halogen X", "about": "These values are gathered from the members' own records, and the series may have further members that aren't given here. A pair of members is compared in the methods that have both. The methods disagree on it if two put it in opposite orders, each by more than any stated margin, and it's otherwise too close to tell if one is within that margin. Signs are counted likewise. A percentage is null where the mean size is within the margin. Agreement between methods doesn't show that they're right.", "quantities": [{"quantity": "the mean energy of HX(g) → HX(surface, split or whole), in eV", "methods_and_checks": ["r²SCAN+rVV10, on the lowest structures that a search on learned potentials and DFT's relaxations found. A mean or a change counts from the starting surface. RPBE, rev-vdW-DF2 and HSE06 are single points on the r²SCAN+rVV10 structures and lattice, and of those only rev-vdW-DF2 has dispersion. The cell keeps the untreated lattice, so a modified layer can be strained. Energies have no zero-point, thermal or spin–orbit terms, and none is a barrier. These values haven't been checked against measurements."], "members": [{"member": "F", "note": "The added atoms lie on the surface, and break none of its back bonds. Still whole: 0 of the 2 HF. Formed, and still on the surface: 2 NH₃.", "r²SCAN+rVV10": -1.47, "RPBE": -1.18, "rev-vdW-DF2": -1.35, "HSE06": -1.28}, {"member": "Cl", "note": "The added atoms lie on the surface, and break none of its back bonds. Still whole: 0 of the 2 HCl. Formed, and still on the surface: 3 NH₃ (3 bonded to an atom of the surface).", "r²SCAN+rVV10": -1.76, "RPBE": -1.11, "rev-vdW-DF2": -1.63, "HSE06": -1.48}], "agreement": {"margin": 0.03, "all methods": {"on_each_member's_sign": {"agree": 2, "disagree": 0}, "on_each_pair's_order": {"agree": 0, "disagree": 1}}, "RPBE against r²SCAN+rVV10": {"on_each_member's_sign": {"agree": 2, "disagree": 0}, "on_each_pair's_order": {"agree": 0, "disagree": 1}, "mean_difference": 0.47, "mean_absolute_difference_as_percent_of_the_mean_size": 29.1, "mean_absolute_difference_in_changes_between_members_as_percent_of_their_mean_size": 124.1}, "rev-vdW-DF2 against r²SCAN+rVV10": {"on_each_member's_sign": {"agree": 2, "disagree": 0}, "on_each_pair's_order": {"agree": 1, "disagree": 0}, "mean_difference": 0.125, "mean_absolute_difference_as_percent_of_the_mean_size": 7.7, "mean_absolute_difference_in_changes_between_members_as_percent_of_their_mean_size": 3.4}, "HSE06 against r²SCAN+rVV10": {"on_each_member's_sign": {"agree": 2, "disagree": 0}, "on_each_pair's_order": {"agree": 1, "disagree": 0}, "mean_difference": 0.235, "mean_absolute_difference_as_percent_of_the_mean_size": 14.6, "mean_absolute_difference_in_changes_between_members_as_percent_of_their_mean_size": 31.0}}}, {"quantity": "the rise of the vacuum level over the slab's inside, in eV", "methods_and_checks": ["r²SCAN+rVV10, on the lowest structures that a search on learned potentials and DFT's relaxations found. A mean or a change counts from the starting surface. RPBE, rev-vdW-DF2 and HSE06 are single points on the r²SCAN+rVV10 structures and lattice, and of those only rev-vdW-DF2 has dispersion. The cell keeps the untreated lattice, so a modified layer can be strained. Energies have no zero-point, thermal or spin–orbit terms, and none is a barrier. These values haven't been checked against measurements."], "members": [{"member": "F", "r²SCAN+rVV10": 0.24, "RPBE": 0.24, "rev-vdW-DF2": 0.23, "HSE06": 0.27}, {"member": "Cl", "r²SCAN+rVV10": 1.0, "RPBE": 0.98, "rev-vdW-DF2": 0.98, "HSE06": 1.02}], "agreement": {"margin": 0.03, "all methods": {"on_each_member's_sign": {"agree": 2, "disagree": 0}, "on_each_pair's_order": {"agree": 1, "disagree": 0}}, "RPBE against r²SCAN+rVV10": {"on_each_member's_sign": {"agree": 2, "disagree": 0}, "on_each_pair's_order": {"agree": 1, "disagree": 0}, "mean_difference": -0.01, "mean_absolute_difference_as_percent_of_the_mean_size": 1.6, "mean_absolute_difference_in_changes_between_members_as_percent_of_their_mean_size": 2.6}, "rev-vdW-DF2 against r²SCAN+rVV10": {"on_each_member's_sign": {"agree": 2, "disagree": 0}, "on_each_pair's_order": {"agree": 1, "disagree": 0}, "mean_difference": -0.015, "mean_absolute_difference_as_percent_of_the_mean_size": 2.4, "mean_absolute_difference_in_changes_between_members_as_percent_of_their_mean_size": 1.3}, "HSE06 against r²SCAN+rVV10": {"on_each_member's_sign": {"agree": 2, "disagree": 0}, "on_each_pair's_order": {"agree": 1, "disagree": 0}, "mean_difference": 0.025, "mean_absolute_difference_as_percent_of_the_mean_size": 4.0, "mean_absolute_difference_in_changes_between_members_as_percent_of_their_mean_size": 1.3}}}, {"quantity": "the energy to take off NH₃(g), in eV", "methods_and_checks": ["r²SCAN+rVV10. Each value is one local removal from the lowest structure that a search found, with ligands from within 5 Å. What stays behind was only relaxed, so a value is an upper bound, and can jump by several eV between members with the atom that was within reach and how well its hole heals. All the methods share those structures, so their agreement doesn't make such a jump a trend in etching. None has been checked against a measurement. RPBE, rev-vdW-DF2 and HSE06 are single points on the r²SCAN+rVV10 structures and lattice, and of those only rev-vdW-DF2 has dispersion. The cell keeps the untreated lattice, so a modified layer can be strained. Energies have no zero-point, thermal or spin–orbit terms, and none is a barrier."], "members": [{"member": "F", "note": "Bonds cut: none. It had 3 of its 3 ligands already.", "r²SCAN+rVV10": 0.54, "RPBE": 0.14, "rev-vdW-DF2": 0.49, "HSE06": 0.32}, {"member": "Cl", "note": "Bonds cut: 1 Ga–N. It had 3 of its 3 ligands already.", "r²SCAN+rVV10": 1.09, "RPBE": 0.43, "rev-vdW-DF2": 0.99, "HSE06": 0.83}], "agreement": {"margin": 0.03, "all methods": {"on_each_member's_sign": {"agree": 2, "disagree": 0}, "on_each_pair's_order": {"agree": 1, "disagree": 0}}, "RPBE against r²SCAN+rVV10": {"on_each_member's_sign": {"agree": 2, "disagree": 0}, "on_each_pair's_order": {"agree": 1, "disagree": 0}, "mean_difference": -0.53, "mean_absolute_difference_as_percent_of_the_mean_size": 65.0, "mean_absolute_difference_in_changes_between_members_as_percent_of_their_mean_size": 47.3}, "rev-vdW-DF2 against r²SCAN+rVV10": {"on_each_member's_sign": {"agree": 2, "disagree": 0}, "on_each_pair's_order": {"agree": 1, "disagree": 0}, "mean_difference": -0.075, "mean_absolute_difference_as_percent_of_the_mean_size": 9.2, "mean_absolute_difference_in_changes_between_members_as_percent_of_their_mean_size": 9.1}, "HSE06 against r²SCAN+rVV10": {"on_each_member's_sign": {"agree": 2, "disagree": 0}, "on_each_pair's_order": {"agree": 1, "disagree": 0}, "mean_difference": -0.24, "mean_absolute_difference_as_percent_of_the_mean_size": 29.4, "mean_absolute_difference_in_changes_between_members_as_percent_of_their_mean_size": 7.3}}}]}